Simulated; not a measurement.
{"title": "Ordered monolayers of R–PO(OH)₂ (R = dodecyl) on bare α-Al₂O₃(1-102)", "method": "Plane-wave PAW DFT in VASP 6.6.1, at 0 K with no vibrations. rev-vdW-DF2 relaxed the structures, and r²SCAN+rVV10, optB88-vdW and BEEF-vdW are single points on those. The three vdW-DFs use VASP's recommended PAW datasets at 500 eV, and r²SCAN+rVV10 harder ones at 600 eV. The single points have real-space projectors, a dipole correction and on a metal a finer mesh of k-points than the relaxations. Smearing is Gaussian, of 0.15 eV on a metal and otherwise 0.03, and energies are extrapolated to none. At each density, rigid molecules with extended chains were packed from random starts, the learned potential PET-MAD-S with D3 relaxed and varied the best of those, and DFT relaxed the lowest few. The free molecule is the lowest of up to four conformers, with its chain extended. A second search on the potential began from the lowest arrangements of the heads and their protons that it had found with ethyl tails.", "known_errors": "This kind of calculation missed our marks against measured monolayers, each of which was compared at its measured density, or else at the one with the lowest energy per molecule. For 33 layers the change of work function was off by 0.5 to 0.6 eV (69 to 87%, by the functional), mostly too negative, which is about as poor as guessing one value. Only 8 of those were measured from a clean face, and there rev-vdW-DF2 was off by 0.4 eV (56%). The tilts of 22 were off by 23° (109%), mostly too large. The thicknesses of 13 were off by 18%, and the densities of 18 by 19%, both mostly too small. The energies are unchecked. A second, harder search of 55 random layers found a packing over 0.1 eV lower for 3 of them, by up to 0.3 eV (16%). It moved their changes of work function, which depend strongly on the packing, by about 0.14 eV (12%) on average, and by up to 1.6 eV. Finer k-points moved 16 layers' energies by at most 0.02 eV (0.3% on average). The layer is a perfect crystal with at most three molecules in its cell, on a flat face. So small a cell can space the heads unevenly, which overstates a layer's crowding. A real layer has disordered chains, domains and pinholes, and may rebuild the face, as thiolates do on Cu, Ag and Au by binding adatoms. The search started from the stated form of the head, with acidic protons free to move, so another form may be lower. No barrier to forming the layer, or to its falling apart, was calculated. The energies leave out the entropy that a gas loses on binding, and any solvent, so they don't by themselves say which density forms. ", "face": {"name": "bare α-Al₂O₃(1-102)", "made": "The slab was cut from the bulk crystal, with 3 layers of five planes, of which the lowest is held. Its back is bare and relaxed. It keeps the lattice constants of r²SCAN+rVV10, and was relaxed again in each layer's own cell."}, "molecule": {"formula": "C₁₂H₂₇O₃P", "smiles": "OP(=O)(O)CCCCCCCCCCCC", "R": "dodecyl"}, "equation": "R–PO(OH)₂ → RPO₃H* + H*", "notation": "* marks what is on the face, and a negative energy is downhill from the clean face and the gas. The H* is on one of the face's anions. A tilt is from the face's normal, and the thickness runs from the clean face's highest atom to each molecule's highest, both other than H, and is averaged over the cell's molecules. The change of work function is that of the vacuum level over the face, against that under the slab. It leaves out band bending.", "layers": [{"molecules_per_nm²": 4.11, "area_per_molecule_Å²": 24.3, "molecules_in_the_cell": 1, "k_points": "4×3", "energy_of_the_equation_per_molecule_eV": {"rev-vdW-DF2": -4.91, "r²SCAN+rVV10": -5.31, "optB88-vdW": -5.49, "BEEF-vdW": -4.14}, "energy_per_area_in_rev-vdW-DF2_eV_per_nm²": -20.2, "change_of_work_function_eV": {"rev-vdW-DF2": -1.14, "r²SCAN+rVV10": -1.08, "optB88-vdW": -1.14, "BEEF-vdW": -1.05}, "tilt_of_each_tail_degrees": [45], "thickness_Å": 13.6, "gauche_bonds_within_the_cell's_tails": 0, "each_molecule's_bonds_to_the_face_Å": ["O–Al 1.82, O–Al 1.88"], "packings_relaxed_with_the_potential": 238, "DFT's_other_packings_above_it_eV_per_molecule": [0.04, 0.08]}, {"molecules_per_nm²": 2.74, "area_per_molecule_Å²": 36.5, "molecules_in_the_cell": 2, "k_points": "2×3", "energy_of_the_equation_per_molecule_eV": {"rev-vdW-DF2": -4.86, "r²SCAN+rVV10": -5.18, "optB88-vdW": -5.39, "BEEF-vdW": -4.25}, "energy_per_area_in_rev-vdW-DF2_eV_per_nm²": -13.3, "change_of_work_function_eV": {"rev-vdW-DF2": -0.23, "r²SCAN+rVV10": -0.16, "optB88-vdW": -0.22, "BEEF-vdW": -0.13}, "tilt_of_each_tail_degrees": [56, 65], "thickness_Å": 10.4, "gauche_bonds_within_the_cell's_tails": 0, "each_molecule's_bonds_to_the_face_Å": ["O–Al 1.82, O–Al 1.84", "O–Al 1.81, O–Al 1.85"], "packings_relaxed_with_the_potential": 480, "DFT's_other_packings_above_it_eV_per_molecule": [0.03, 0.07], "notes_on_the_results": {"doubts": ["Protons moved as it relaxed. In each cell the molecules have given 3 to the face, where by the equation they give 2. The values are of the relaxed structure."]}}], "between_the_densities": {"molecules_per_nm²_with_the_lowest_energy_per_molecule": {"rev-vdW-DF2": 4.11, "r²SCAN+rVV10": 4.11, "optB88-vdW": 4.11, "BEEF-vdW": 2.74}, "one_density_is_within_0.05_eV_of_the_lowest_in_every_method": false, "energy_of_each_added_molecule_eV": {"from 2.74 to 4.11 per nm²": {"rev-vdW-DF2": -5.0, "r²SCAN+rVV10": -5.6, "optB88-vdW": -5.7, "BEEF-vdW": -3.9}}, "note": "An added molecule's energy is a small difference between two layers, which magnifies their errors several times."}, "structure_of_one_layer": {"molecules_per_nm²": 4.11, "cell_Å": [[4.185, -2.254, 0.0], [2.429, 4.509, 0.0], [0.0, 0.0, 48.0]], "atoms_Å": ["O 1.94 0.21 1.00 held", "O 2.41 2.87 1.00 held", "Al 1.07 1.70 1.41 held", "Al 4.14 2.96 1.41 held", "O 4.37 1.15 1.92 held", "O 3.61 -1.35 1.92 held", "Al 2.88 0.31 2.69 held", "Al 6.16 1.46 2.69 held", "O 1.77 1.75 3.13 held", "O 3.79 3.58 3.13 held", "O 5.49 1.72 4.43", "O 3.47 -0.10 4.43", "Al 4.41 3.18 4.82", "Al 5.29 -0.20 4.82", "O 1.23 0.34 5.55", "O 2.91 2.35 5.55", "Al 2.17 4.02 6.26", "Al 3.03 0.64 6.26", "O 2.84 -1.29 6.63", "O 4.85 0.54 6.60", "O 2.36 0.90 7.97", "O 2.75 3.59 7.99", "Al 5.46 0.11 8.29", "Al 2.14 -1.01 8.36", "O 4.71 1.78 9.08", "O 3.99 -0.71 9.09", "Al 3.22 0.86 9.86", "Al 2.36 4.34 9.79", "O 2.17 2.39 10.12", "O 1.72 -0.23 10.12", "O 4.00 0.86 11.57", "P 4.79 1.98 12.30", "O 6.03 2.39 11.52", "O 3.93 3.27 12.54", "C 5.26 1.39 13.93", "C 6.15 2.41 14.65", "C 6.83 1.85 15.90", "C 7.84 2.82 16.49", "C 8.57 2.29 17.72", "C 9.61 3.26 18.28", "C 10.35 2.72 19.50", "C 11.40 3.69 20.06", "C 12.13 3.16 21.28", "C 13.16 4.13 21.86", "C 13.87 3.59 23.10", "C 14.89 4.57 23.68", "H 3.98 3.81 11.65", "H 4.34 1.16 14.50", "H 5.80 0.44 13.77", "H 5.55 3.31 14.91", "H 6.93 2.75 13.95", "H 7.34 0.90 15.63", "H 6.07 1.58 16.66", "H 7.34 3.78 16.75", "H 8.59 3.08 15.71", "H 9.06 1.33 17.47", "H 7.83 2.05 18.52", "H 9.12 4.22 18.53", "H 10.34 3.50 17.48", "H 10.84 1.77 19.25", "H 9.62 2.48 20.30", "H 10.91 4.65 20.31", "H 12.13 3.94 19.26", "H 12.63 2.20 21.02", "H 11.39 2.90 22.07", "H 12.67 5.08 22.11", "H 13.92 4.37 21.08", "H 13.12 3.34 23.87", "H 14.37 2.63 22.85", "H 15.41 4.14 24.56", "H 14.41 5.50 24.00", "H 15.66 4.83 22.94", "H 1.49 2.24 10.82"]}, "run_times": ["rev-vdW-DF2 relaxation of a molecule in VASP, with the learned potential PET-MAD-S choosing the steps, 4 runs (43 atoms): 391 to 605 s each on 32 vCPUs (AMD EPYC, Intel Xeon).", "single points of a molecule in VASP, in rev-vdW-DF2, optB88-vdW, BEEF-vdW (43 atoms): 412 s on 32 vCPUs (AMD EPYC).", "single points of a molecule in VASP, in r²SCAN+rVV10 (43 atoms): 683 s on 32 vCPUs (AMD EPYC).", "search over packings with the learned potential PET-MAD-S and D3, 10 runs (43 to 73 atoms): 235 to 579 s each on 16 vCPUs (AMD EPYC, Intel Xeon).", "rev-vdW-DF2 relaxation in VASP, with the learned potential PET-MAD-S choosing the steps, 9 runs (73 to 176 atoms): 335 to 1,823 s each on 32 vCPUs (AMD EPYC, Intel Xeon).", "rev-vdW-DF2 relaxation in VASP, with the learned potential PET-MAD-S choosing the steps, 2 runs (30 atoms): 349 to 444 s each on 16 vCPUs (AMD EPYC).", "single points in VASP, in rev-vdW-DF2, optB88-vdW, BEEF-vdW, 3 runs (73 to 176 atoms): 297 to 976 s each on 32 vCPUs (AMD EPYC).", "single points in VASP, in r²SCAN+rVV10, 4 runs (30 to 176 atoms): 484 to 2,735 s each on 32 vCPUs (AMD EPYC, Intel Xeon).", "single points in VASP, in rev-vdW-DF2, with spin, 2 runs (73 to 176 atoms): 301 to 1,431 s each on 32 vCPUs (AMD EPYC).", "single points in VASP, in rev-vdW-DF2, optB88-vdW, BEEF-vdW (30 atoms): 411 s on 16 vCPUs (AMD EPYC).", "search over packings with the learned potential PET-MAD-S and D3, 10 runs (116 to 176 atoms): 997 to 2,524 s each on 32 vCPUs (AMD EPYC, Intel Xeon)."]}